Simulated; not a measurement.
{"reaction": "InCl3 + (CH3)3CNH2 → In((CH3)3CNH)Cl2 + HCl", "what": "Protolysis in the gas: the (CH3)3CNH of (CH3)3CNH2 takes the place of Cl on In, and that leaves with its H.", "about": "One reaction of two uncharged molecules in the gas. The first is a precursor for atomic layer or chemical vapour deposition, a fragment of one or the product of its earlier exchanges, and the other a co-reactant, etchant, by-product or radical that it may meet. Such reactions run where doses overlap, and are only analogues of those on a surface. The reaction was listed by rule, so the same pair may react faster in another way, and its molecules may never have been made. Each is taken as a monomer, though some, such as BH3 and many of Al's, dimerise. Formulas show which atoms are joined, and no multiple bonds.", "method": {"program": "PySCF 2.15.1, in Gaussian basis sets with density fitting. Elements beyond Kr have scalar-relativistic core potentials, and lighter ones no relativity.", "search": "The learned potential OrbMol-v2 searched each molecule's shapes, conformers and spins. It sought the path from random guesses with the bonds half made, and by drawing the free molecules together, and followed each saddle down on both sides. Isomers of one complex are taken to interconvert freely.", "structures": "The lowest few forms of each molecule and the lowest path's saddles were relaxed in ωB97X-D3(BJ), in def2-TZVP with def2-SVP on C and H. So were that path's intermediates, and the reactants' complex and the deepest one where the potential binds them by over 34 kJ/mol, in one whole spin. That functional also gave the harmonic vibrations (by finite differences), the dipoles, the Mayer bond orders and the Hirshfeld charges, whose free atoms are spherical, spin-restricted Hartree–Fock ones.", "energies": "Single points on those structures in def2-TZVPD, with no counterpoise correction. ωB97M-V is the main method, and each molecule has the spin that is lowest in it. Open shells are unrestricted, and so is a singlet saddle, pair's complex or molecule with a partly filled d shell, where ωB97X-D3(BJ) finds that lower. Those states were tested for stability only in that functional, from which the others start. The d⁰ molecules of Cr, Ru and Os were tested too, unless a doubt says otherwise, but are taken as open shells only where all four functionals prefer that by 8 kJ/mol or more, since exact exchange favours it. Other singlet molecules are restricted and untested. r²SCAN has no exact exchange, and usually puts barriers too low. Spin–orbit coupling is left out, but for the levels of free O, OH and halogen atoms, which are from separate first-order PBE0 runs in our DFT code.", "CCSD(T)": "On restricted Hartree–Fock orbitals with a frozen core, in def2-TZVPP, plus MP2's change on going to def2-QZVPP. It isn't extrapolated to a complete basis. Transition metals' outer s and p shells, and the d shells of Ga to Br and In to I, are correlated in these valence bases with no counterpoise correction, which overbinds their saddles and complexes (by up to 26 kJ/mol, or 39%, in a few tests in MP2).", "thermal_terms": "Ideal gases at 1 bar, of rigid rotors with unscaled harmonic vibrations, each in one conformer. The entropy of modes under about 100 cm⁻¹ is damped by Grimme's formula. All the methods share these terms.", "rates": "Transition-state theory from the free reactants over each saddle, with Eckart's tunnelling. That is in series with their meeting, as hard spheres 5 Å across, and with the products' parting, by detailed balance with such a meeting (or for a single product, with its falling apart at kT/h). They're forward rates, in the limit of high pressure, with any complex in a steady state. An error of 10 kJ/mol changes one eightfold at 300 °C. The shared entropies' error can be tenfold too, and isn't in the spread."}, "known_errors": ["Against measurements on small molecules, ωB97M-V missed three of our five marks. Its reaction enthalpies are off by 7 kJ/mol on average (8%) in 27 cases with no transition metal, which passed, and by 20 (24%) in 14 with one, which missed. Its 16 rates of abstraction are off threefold on average, which passed. Its 12 other rates are off twentyfold, and their changes between like cases by 106%, which missed. The worst are its only two of transition metals: Ti(NMe2)4 with NH3 is ten million times too slow, for no known reason, and Fe(CO)4 with H2, which changes spin, 20,000 times too fast. Its 20 activation energies are off by 7 kJ/mol (42%), which missed. In that order CCSD(T), which lacks that Ti case, is off by 6%, 16%, elevenfold, eightfold and 21%. Four more cases have no calculated rate. Nearly all the rates are of silanes and germanes, and none is of Mo, W, Ru, Rh or Ir, nor of an exchange between centres, a silylation, an addition to an oxo or a transfer of O.", "In 47 random cases with a rate, most of them small, a separate search from other random starts gave one over ten times higher in 1 (2%), by 300,000 times, and over ten times lower in 2.", "DFT refines only the potential's lowest saddle for a stage, unless that fails. "], "molecules": {"InCl3": {"spin": "singlet", "reacting_bonds": ["In–Cl 2.28 Å, order 1.06"], "charges_e": ["In +0.67"], "dipole_D": 0.01, "symmetry_number": 6}, "(CH3)3CNH2": {"spin": "singlet", "reacting_bonds": ["H–N 1.02 Å, order 0.99"], "dipole_D": 1.29, "symmetry_number": 1}, "In((CH3)3CNH)Cl2": {"spin": "singlet", "reacting_bonds": ["In–N 1.99 Å, order 1.10"], "charges_e": ["In +0.64"], "dipole_D": 3.75, "symmetry_number": 1}, "HCl": {"spin": "singlet", "reacting_bonds": ["H–Cl 1.28 Å, order 0.99"], "dipole_D": 1.26, "symmetry_number": 1}}, "reaction_enthalpy_at_298_K_kJ_mol": {"ωB97M-V": 81.5, "PW6B95-D3(BJ)": 83.9, "PBE0-D3(BJ)": 83.1, "r²SCAN-D4": 82.6, "CCSD(T)": 71.8, "range": "12.1 kJ/mol, 15% of their mean size", "signs": "agree"}, "of_which_zero_point_kJ_mol": -13.2, "reaction_entropy_at_298_K_J_mol_K": -14.0, "ωB97M-V_reaction_free_energy_at_1_bar_kJ_mol": {"100 °C": 87.4, "200 °C": 89.6, "300 °C": 91.7, "400 °C": 93.9}, "paths": [{"whole_spin": "singlet", "tries": 72, "path": "The lowest found. A lower one may exist.", "stages": [{"no_barrier": "On the potential the free products can fall together into the reactants' complex with no barrier. ωB97X-D3(BJ) single points at 21 places on that approach, from +2 to -261 kJ/mol over those molecules in their lowest spins, show none over 4 kJ/mol, though one between two of them wouldn't show, and that functional and basis tend to bind more than ωB97M-V does."}], "lowest_complexes_found": [{"what": "the reactants' complex", "enthalpy_over_the_free_reactants_at_298_K_kJ_mol": {"ωB97M-V": -143.1, "PW6B95-D3(BJ)": -135.2, "PBE0-D3(BJ)": -142.1, "r²SCAN-D4": -141.7, "range": "7.9 kJ/mol, 6% of their mean size", "signs": "agree"}, "entropy_at_298_K_J_mol_K": -160.5, "parting": ["In–Cl 2.33 Å, order 0.96", "H–N 1.02 Å, order 0.94"], "forming": ["In–N 2.25 Å, order 0.44", "H–Cl 3.03 Å, order 0.00"], "charge_on_the_first_reactants_atoms_e": -0.32}]}], "rates": {"no_saddle": "The methods enter only by the reaction's free energy, so their agreement says nothing of the rate's error.", "°C": [100, 200, 300, 400], "log10_rate_constant_cm3_per_molecule_and_s": {"ωB97M-V": [-21.6, -19.2, -17.7, -16.6], "PW6B95-D3(BJ)": [-22.0, -19.5, -17.9, -16.7], "PBE0-D3(BJ)": [-21.9, -19.4, -17.8, -16.7], "r²SCAN-D4": [-21.8, -19.4, -17.8, -16.6], "CCSD(T)": [-20.3, -18.2, -16.8, -15.8], "range": [1.7, 1.3, 1.1, 0.9]}, "ωB97M-V_log10_chance_per_collision": [-12.1, -9.8, -8.2, -7.2], "ωB97M-V_limited_at_300_°C_by": "the products' parting, so this is only a ceiling, and the need to line up can make the real rate far lower"}, "doubts": ["Some of these results are doubtful; see the notes after them."], "notes_on_the_results": {"doubts": ["At 100 °C and 1 bar a complex's free energy in ωB97M-V is 82 kJ/mol under both the free reactants' and the products'. So once collisions have cooled it the pair can be held there, and the products may come far more slowly than this rate, which counts only free reactants."]}, "run_times": ["search over shapes, conformers and spins, with the learned potential OrbMol-v2, 4 runs (2 to 18 atoms): 10 to 61 s each on 4 vCPUs (AMD EPYC).", "ωB97X-D3(BJ) relaxations and vibrations, and single points in four functionals, in PySCF, 2 runs (4 to 18 atoms): 74 to 1,045 s each on 8 vCPUs (AMD EPYC).", "ωB97X-D3(BJ) relaxations and vibrations, and single points in four functionals, in PySCF, 2 runs (2 to 16 atoms): 8 to 340 s each on 4 vCPUs (AMD EPYC).", "search for a reaction's path, with the learned potential OrbMol-v2 (20 atoms): 587 s on 16 vCPUs (AMD EPYC).", "ωB97X-D3(BJ) single points along a path, in PySCF (20 atoms): 280 s on 16 vCPUs (AMD EPYC).", "ωB97X-D3(BJ) relaxation of a complex, its vibrations, and single points in four functionals, in PySCF (20 atoms): 1,143 s on 16 vCPUs (Intel Xeon).", "CCSD(T) in a triple-zeta basis, and MP2 in that and a quadruple-zeta one, in PySCF (4 atoms): 120 s on 8 vCPUs (AMD EPYC).", "CCSD(T) in a triple-zeta basis, and MP2 in that and a quadruple-zeta one, in PySCF (16 atoms): 439 s on 16 vCPUs (AMD EPYC).", "CCSD(T) in a triple-zeta basis, and MP2 in that and a quadruple-zeta one, in PySCF (18 atoms): 3,356 s on 32 vCPUs (AMD EPYC).", "CCSD(T) in a triple-zeta basis, and MP2 in that and a quadruple-zeta one, in PySCF (2 atoms): 4 s on 4 vCPUs (AMD EPYC)."]}